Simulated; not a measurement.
{"formula": "Sr3Cu2Al9", "space_group": "Immm", "property": "Bader charges", "method": {"name": "r²SCAN, with Bader's analysis of the density", "program": "our DFT code", "known_error": "In our tests on over 100 crystals, our DFT code's and VASP's mean charges of an element differed by 0.01 e in the median, and by about 0.3 e at most, in perchlorates, where our DFT code's match a calculation with all the electrons."}, "notes": ["Sites are numbered by element in the order of the structure's list, and are given only where an element's atoms differ by 0.05 e or more.", "A Bader charge is not an oxidation state: in a salt it's usually smaller, and in an alloy it also counts how the atoms share the space.", "Our own script averages the atoms' charges, and gives any maximum of the density on a bond between two like atoms of a non-metal or metalloid to those atoms.", "Electrons between the atoms, as in an electride, count as an atom's unless the density has a maximum there."], "values": {"mean_charges_e": {"Sr": 1.26, "Cu": -1.2, "Al": -0.15}, "charges_of_unlike_sites_e": {"Al1": -0.35, "Al2": -0.04, "Al3": -0.22}, "mean_basin_volumes_Å3": {"Sr": 18.6, "Cu": 21.9, "Al": 21.3}}, "structure": {"cell": {"a": 4.43, "b": 10.332, "c": 12.713}, "sites": [["Sr", "2a", 0, 0, 0], ["Sr", "4i", 0, 0, 0.3095], ["Cu", "4h", 0, 0.2198, 0.5], ["Al", "2d", 0.5, 0, 0.5], ["Al", "8l", 0, 0.2815, 0.1204], ["Al", "8l", 0, 0.3572, 0.3358]], "relaxed_in": "r²SCAN", "starting_structure": "a guess, made by putting other elements into a known structure and scaling its cell"}, "ground_state": {"method": "r²SCAN", "program": "our DFT code", "energy_above_hull_meV_per_atom": 95, "magnetic_order": "none"}, "run_times": {"this_property": ["Our DFT code, r²SCAN single point with Bader charges (14 atoms, 288 k-points): 13 s on 16 vCPUs (AMD EPYC)."]}}